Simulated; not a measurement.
{"series": "Single impacts of Ar on a rearranged form of bare β-Si₃N₄(0001), along the normal, aimed at point 2 of an evenly scattered sequence", "what_changes": "the impact's energy", "about": "These values are gathered from the members' own records, and the series may have further members that aren't given here. A pair of members is compared in the methods that have both. The methods disagree on it if two put it in opposite orders, each by more than any stated margin, and it's otherwise too close to tell if one is within that margin. Signs are counted likewise. A percentage is null where the mean size is within the margin. Agreement between methods doesn't show that they're right.", "quantities": [{"quantity": "the share of its energy that the projectile takes away, in %", "methods_and_checks": ["Each value is from one trajectory of a neutral atom into a slab at rest, by Born–Oppenheimer dynamics in VASP in the functional that is named. It hasn't been checked against measurements. The periodic cells are small, which can change what leaves and the damage. Such cells were tested against much larger ones with Ar, on a learned potential. Where either cell lost an atom off its top, both lost as many in about 70%. The counts of broken bonds differed by 28% of their mean. Bonds are judged by distance."], "members": [{"member": "25 eV", "note": "In r²SCAN: The Ar is reflected, and keeps 3.43 eV (13.7% of its energy). Nothing else leaves within 312 fs. No bond is left broken or new.", "r²SCAN": 13.7}, {"member": "50 eV", "note": "In r²SCAN: The Ar is reflected, and keeps 5.46 eV (10.9% of its energy). Nothing else leaves within 525 fs. Once relaxed, atoms of the slab that have moved by over 1 Å: 3 N (the deepest began 2.2 Å beneath the host's top), of which 1 took a like atom's place. The furthest move is 2.03 Å. Bonds between its remaining atoms that are broken: 5 Si–N. New ones: 3 Si–N and 1 N–N (1.43 to 2.14 Å).", "r²SCAN": 10.9}]}, {"quantity": "the projectile's greatest depth beneath the host's highest atom, in Å", "methods_and_checks": ["Each value is from one trajectory of a neutral atom into a slab at rest, by Born–Oppenheimer dynamics in VASP in the functional that is named. It hasn't been checked against measurements."], "members": [{"member": "25 eV", "r²SCAN": 1.06}, {"member": "50 eV", "r²SCAN": 2.19}]}, {"quantity": "the greatest kinetic energy of any of the slab's atoms, in eV", "methods_and_checks": ["Each value is from one trajectory of a neutral atom into a slab at rest, by Born–Oppenheimer dynamics in VASP in the functional that is named. It hasn't been checked against measurements."], "members": [{"member": "25 eV", "r²SCAN": 5.03}, {"member": "50 eV", "r²SCAN": 6.0}]}, {"quantity": "the potential energy at the step with the greatest force on the projectile, in eV", "methods_and_checks": ["Single points in VASP on structures from one r²SCAN trajectory for each member, counted from the slab at rest and the projectile far away. All the methods share those structures, and what an impact leaves is partly chance, so their agreement doesn't make a jump between members a trend. No such energy has been checked against a measurement."], "members": [{"member": "25 eV", "r²SCAN": 8.88, "r²SCAN+rVV10": 8.74, "PBEsol": 8.3, "RPBE": 9.17}, {"member": "50 eV", "r²SCAN": 9.83, "r²SCAN+rVV10": 9.68, "PBEsol": 9.05, "RPBE": 9.89}], "agreement": {"margin": 0.2, "all methods": {"on_each_member's_sign": {"agree": 2, "disagree": 0}, "on_each_pair's_order": {"agree": 1, "disagree": 0}}, "r²SCAN+rVV10 against r²SCAN": {"on_each_member's_sign": {"agree": 2, "disagree": 0}, "on_each_pair's_order": {"agree": 1, "disagree": 0}, "mean_difference": -0.145, "mean_absolute_difference_as_percent_of_the_mean_size": 1.5, "mean_absolute_difference_in_changes_between_members_as_percent_of_their_mean_size": 1.1}, "PBEsol against r²SCAN": {"on_each_member's_sign": {"agree": 2, "disagree": 0}, "on_each_pair's_order": {"agree": 1, "disagree": 0}, "mean_difference": -0.68, "mean_absolute_difference_as_percent_of_the_mean_size": 7.3, "mean_absolute_difference_in_changes_between_members_as_percent_of_their_mean_size": 21.1}, "RPBE against r²SCAN": {"on_each_member's_sign": {"agree": 2, "disagree": 0}, "on_each_pair's_order": {"agree": 1, "disagree": 0}, "mean_difference": 0.175, "mean_absolute_difference_as_percent_of_the_mean_size": 1.9, "mean_absolute_difference_in_changes_between_members_as_percent_of_their_mean_size": 24.2}}}]}